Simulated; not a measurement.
{"formula": "NiRuP4", "space_group": "P2/m", "property": "orbital make-up of the electronic states", "method": {"name": "r²SCAN, with Löwdin's projections of the states", "program": "our DFT code", "known_error": "In our tests on 61 crystals, our DFT code and VASP agreed within 0.05 eV on a centre and 1 point on a share nine times in ten, but another choice of orbitals often changes a share by 10 to 60% of itself, and typically moves a centre by 0.1 eV, or by 0.3 for an early metal's d and 0.7 for a metal's p."}, "notes": ["Our DFT code projects the states on free atoms' orbitals, made orthogonal by Löwdin's method, and our own script averages over energy, so counts and shares are approximate.", "A shell's centre is the mean energy of the middle 80% of its filled states, over all its element's atoms, and its marks are the means around their 10% and 90% points. Its count includes its share of the bonds, so a formally empty shell has one too.", "Energies are from the Fermi level, and states are counted down to −12 eV, or −17 for P 3p. A shell may have gaps between its marks, so its centre is a mean and needn't be a level. Weight in a distant band can pull a mark far out, and the centre too.", "Densities of states are of both spins, and are converged to about 5%, except beside narrow peaks and in dips. Those at the Fermi level are averaged over about 0.1 eV, so beside a steep edge they take in its tail.", "The rest of the states lies in shells that aren't named, such as most elements' outer s, or in no orbital, as between the atoms. Most metals' empty p shells aren't projected on, so their neighbours' counts and shares take in part of that weight."], "caution": "The crystal's structure or ground state is in some doubt; see the notes after the results.", "values": {"filled_shells": {"Ni 3d": {"electrons_per_atom": 8.7, "centre_eV": -3.47, "lower_mark_eV": -5.3, "upper_mark_eV": -2.1}, "Ru 4d": {"electrons_per_atom": 7.3, "centre_eV": -3.45, "lower_mark_eV": -6.6, "upper_mark_eV": -1.6}, "P 3p": {"electrons_per_atom": 3.4, "centre_eV": -4.5, "lower_mark_eV": -8.8, "upper_mark_eV": -1.6}}, "states_at_the_fermi_level_per_eV_per_atom": 0.31, "mean_states_per_eV_per_atom_in_ranges_from_the_fermi_level": {"−1.5 to 0 eV": 0.22, "−0.3 to 0 eV": 0.25, "0 to 0.3 eV": 0.31, "0 to 1.5 eV": 0.45}, "shares_at_the_fermi_level_percent": {"Ru 4d": 41, "P 3p": 40, "Ni 3d": 10, "the rest": 9}, "states_at_the_fermi_level_per_eV_per_atom_of_its_element": {"Ni 3d": 0.19, "Ru 4d": 0.76, "P 3p": 0.19}}, "structure": {"cell": {"a": 4.844, "b": 3.1, "c": 5.71, "beta": 90.04}, "sites": [["Ni", "1a", 0, 0, 0], ["Ru", "1h", 0.5, 0.5, 0.5], ["P", "2m", 0.1663, 0, 0.6303], ["P", "2n", 0.3187, 0.5, 0.1198]], "relaxed_in": "r²SCAN", "starting_structure": "a guess, made by putting other elements into a structure that a learned potential had relaxed, and scaling its cell"}, "ground_state": {"method": "r²SCAN", "program": "our DFT code", "energy_above_hull_meV_per_atom": 65, "magnetic_order": "ferromagnetic"}, "notes_on_the_results": {"notes": ["Within 1.5 eV of the Fermi level the density of states, per eV and atom and averaged over about 0.1 eV, is highest (0.54) at +0.65 eV. Within 1.5 eV of the Fermi level it is lowest (0.11) at −0.40 eV.", "The remaining notes are on the crystal's structure and ground state.", "DFT often gives a metal weak moments that the real one lacks, so this one's may not be real."]}, "run_times": {"this_property": ["Our DFT code, r²SCAN single point with density of states (6 atoms, 528 k-points, 3,528-point k-mesh for the density of states, spin-polarised): 40 s on 16 vCPUs (AMD EPYC)."]}}